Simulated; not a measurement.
{"series": "The wires of Nb3Al (A15) along [111]", "what_changes": "the diameter, and with it the cross-section's shape and any surplus element", "about": "These values are gathered from the members' own records, and the series may have further members that aren't given here. A pair of members is compared in the methods that have both. The methods disagree on it if two put it in opposite orders, each by more than any stated margin, and it's otherwise too close to tell if one is within that margin. Signs are counted likewise. A percentage is null where the mean size is within the margin. Agreement between methods doesn't show that they're right.", "quantities": [{"quantity": "the ballistic conductance per area along [111], in 1/(fΩ m²)", "methods_and_checks": [{"for": ["0.45 nm, of Al2Nb6"], "about": "Plane-wave DFT in VASP, for perfect, free-standing cuts through the crystal, relaxed in r²SCAN in their shortest repeat, and scaled to each other method's lattice. Sizes are nominal. The ballistic conductance counts the open channels at 300 K, and isn't a resistivity. It hasn't been checked against measurements."}, {"for": ["0.63 nm, of Al4Nb12", "0.77 nm, of Al6Nb18"], "about": "Plane-wave DFT in VASP, for perfect, free-standing cuts through the crystal, relaxed in r²SCAN in their shortest repeat, and scaled to each other method's lattice. PBEsol+SOC has spin–orbit coupling. Sizes are nominal. The ballistic conductance counts the open channels at 300 K, and isn't a resistivity. It hasn't been checked against measurements."}], "members": [{"member": "0.45 nm, of Al2Nb6", "note": "An atom moved by 1.8 Å from the ideal cut, so this has partly rebuilt itself, and may no longer have the named faces or the crystal's packing. It has moments in r²SCAN, unlike the bulk in these runs. r²SCAN tends to overestimate a metal's moments, so they may be too large or spurious. The methods differ by over half on the largest moment, which is part of their spread. In r²SCAN two starts ended in different states of the spins, and this is the lowest that we found. In r²SCAN it has a gap, so only thermal carriers conduct, and their number is very unsure, as these functionals usually underestimate gaps. The work function is then counted from within that gap.", "r²SCAN": 0.0099, "PBEsol": 0.504, "RPBE": 0.487}, {"member": "0.63 nm, of Al4Nb12", "note": "An atom moved by 0.9 Å from the ideal cut, so this has partly rebuilt itself, and may no longer have the named faces or the crystal's packing. It has moments in r²SCAN, unlike the bulk in these runs. r²SCAN tends to overestimate a metal's moments, so they may be too large or spurious. The methods differ by over half on the largest moment, which is part of their spread. Its moments gain only 6 meV, on few k-points, and weren't checked on denser ones, which removed some such gains in other wires. In r²SCAN, PBEsol, RPBE and PBEsol+SOC it has a gap, so only thermal carriers conduct, and their number is very unsure, as these functionals usually underestimate gaps. The work function is then counted from within that gap.", "r²SCAN": 0.0713, "PBEsol": 0.103, "RPBE": 0.063, "PBEsol+SOC": 0.104}, {"member": "0.77 nm, of Al6Nb18", "note": "It has moments in r²SCAN, unlike the bulk in these runs. r²SCAN tends to overestimate a metal's moments, so they may be too large or spurious. The methods differ by over half on the largest moment, which is part of their spread. In PBEsol and PBEsol+SOC the conductance changes by over half within 0.1 eV of the chemical potential, so a small error in the levels would move it much.", "r²SCAN": 0.421, "PBEsol": 0.906, "RPBE": 0.801, "PBEsol+SOC": 0.841}], "agreement": {"margin": 0.03, "all methods": {"on_each_member's_sign": {"agree": 2, "disagree": 0, "too_close_to_tell": 1}, "on_each_pair's_order": {"agree": 2, "disagree": 1}}, "PBEsol against r²SCAN": {"on_each_member's_sign": {"agree": 2, "disagree": 0, "too_close_to_tell": 1}, "on_each_pair's_order": {"agree": 2, "disagree": 1}, "mean_difference": 0.337, "mean_absolute_difference_as_percent_of_the_mean_size": 201.3, "mean_absolute_difference_in_changes_between_members_as_percent_of_their_mean_size": 112.5}, "RPBE against r²SCAN": {"on_each_member's_sign": {"agree": 2, "disagree": 0, "too_close_to_tell": 1}, "on_each_pair's_order": {"agree": 2, "disagree": 1}, "mean_difference": 0.283, "mean_absolute_difference_as_percent_of_the_mean_size": 172.3, "mean_absolute_difference_in_changes_between_members_as_percent_of_their_mean_size": 118.1}, "PBEsol+SOC against r²SCAN": {"on_each_member's_sign": {"agree": 2, "disagree": 0}, "on_each_pair's_order": {"agree": 1, "disagree": 0}, "mean_difference": 0.226, "mean_absolute_difference_as_percent_of_the_mean_size": 92.0, "mean_absolute_difference_in_changes_between_members_as_percent_of_their_mean_size": 110.8}}}, {"quantity": "the excess energy over the bulk and any surplus element, for the nominal surface, in J/m²", "methods_and_checks": [{"for": ["0.45 nm, of Al2Nb6"], "about": "Plane-wave DFT in VASP, for perfect, free-standing cuts through the crystal, relaxed in r²SCAN in their shortest repeat, and scaled to each other method's lattice. Sizes are nominal. The ballistic conductance counts the open channels at 300 K, and isn't a resistivity. It hasn't been checked against measurements."}, {"for": ["0.63 nm, of Al4Nb12", "0.77 nm, of Al6Nb18"], "about": "Plane-wave DFT in VASP, for perfect, free-standing cuts through the crystal, relaxed in r²SCAN in their shortest repeat, and scaled to each other method's lattice. PBEsol+SOC has spin–orbit coupling. Sizes are nominal. The ballistic conductance counts the open channels at 300 K, and isn't a resistivity. It hasn't been checked against measurements."}], "members": [{"member": "0.45 nm, of Al2Nb6", "note": "An atom moved by 1.8 Å from the ideal cut, so this has partly rebuilt itself, and may no longer have the named faces or the crystal's packing. It has moments in r²SCAN, unlike the bulk in these runs. r²SCAN tends to overestimate a metal's moments, so they may be too large or spurious. The methods differ by over half on the largest moment, which is part of their spread. In r²SCAN two starts ended in different states of the spins, and this is the lowest that we found. In r²SCAN it has a gap, so only thermal carriers conduct, and their number is very unsure, as these functionals usually underestimate gaps. The work function is then counted from within that gap.", "r²SCAN": 2.35, "PBEsol": 2.49, "RPBE": 2.03}, {"member": "0.63 nm, of Al4Nb12", "note": "An atom moved by 0.9 Å from the ideal cut, so this has partly rebuilt itself, and may no longer have the named faces or the crystal's packing. It has moments in r²SCAN, unlike the bulk in these runs. r²SCAN tends to overestimate a metal's moments, so they may be too large or spurious. The methods differ by over half on the largest moment, which is part of their spread. Its moments gain only 6 meV, on few k-points, and weren't checked on denser ones, which removed some such gains in other wires. In r²SCAN, PBEsol, RPBE and PBEsol+SOC it has a gap, so only thermal carriers conduct, and their number is very unsure, as these functionals usually underestimate gaps. The work function is then counted from within that gap.", "r²SCAN": 2.42, "PBEsol": 2.53, "RPBE": 2.09}, {"member": "0.77 nm, of Al6Nb18", "note": "It has moments in r²SCAN, unlike the bulk in these runs. r²SCAN tends to overestimate a metal's moments, so they may be too large or spurious. The methods differ by over half on the largest moment, which is part of their spread. In PBEsol and PBEsol+SOC the conductance changes by over half within 0.1 eV of the chemical potential, so a small error in the levels would move it much.", "r²SCAN": 2.28, "PBEsol": 2.4, "RPBE": 1.98}], "agreement": {"margin": 0.03, "all methods": {"on_each_member's_sign": {"agree": 3, "disagree": 0}, "on_each_pair's_order": {"agree": 3, "disagree": 0}}, "PBEsol against r²SCAN": {"on_each_member's_sign": {"agree": 3, "disagree": 0}, "on_each_pair's_order": {"agree": 3, "disagree": 0}, "mean_difference": 0.123, "mean_absolute_difference_as_percent_of_the_mean_size": 5.2, "mean_absolute_difference_in_changes_between_members_as_percent_of_their_mean_size": 21.4}, "RPBE against r²SCAN": {"on_each_member's_sign": {"agree": 3, "disagree": 0}, "on_each_pair's_order": {"agree": 3, "disagree": 0}, "mean_difference": -0.317, "mean_absolute_difference_as_percent_of_the_mean_size": 13.5, "mean_absolute_difference_in_changes_between_members_as_percent_of_their_mean_size": 21.4}}}]}